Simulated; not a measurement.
{"material": "C2/m Ga₄GeO₈(20-1) on P6₃mc PbI₂(0001) [4H polytype]", "family": "junctions of semiconductors and insulators", "design": {"substrate": "PbI2", "film": "Ga4GeO8", "fit": 1}, "method": "One abrupt interface between two stoichiometric slabs in vacuum, at 0 K, with the film strained to the substrate. Indices are on the axes of each space group's standard setting. Each crystal was relaxed beforehand in r²SCAN+rVV10 in VASP. The learned potential PET-MAD ranked its faces and endings, and with D3 chose the arrangement, and but for magnetic metals and some other magnets set the film's thinning and inner displacements and each slab's far face, which DFT holds as they are. r²SCAN+rVV10 in our DFT code (PAW, 480 eV, dipole correction) relaxed up to 6 Å on each side of the interface, and the same atoms of each slab alone, for up to three pairs of endings. The values are those of the pair with the highest work of separation less the cost of its two cuts, which is the potential's less what the bare slabs gain in DFT. Band edges are those of the unstrained bulk crystals in HSE06, plus any spin–orbit shift, lined up by the atoms' potentials in each slab's middle, and followed to the interface along any field there. The spin–orbit shifts of PbI₂ are HSE06's own, on that build. They're how far the whole zone's edges move, against the mean potential, when the coupling is turned on. The spin–orbit shifts of Ga₄GeO₈ are from r²SCAN in VASP.", "check_against_measurements": {"summary": "The valence offsets were compared with published measurements on 103 pairs, whatever face was measured, and the conduction offsets on 40, many of them derived from measured gaps. They were 0.91 and 0.93 eV off (root mean square). Half of the valence offsets were within 0.38 eV, but 19 missed by over 1 eV, and the worst by 3.9 eV. Sorted afterwards, those with a face that is said to be made neutral by a partly filled plane, or with a warning of a field, did no better than predicting no change, and those with a gap of over 6 eV were about 1.2 eV off. The work and the dipole are unchecked. About a fifth of the library was added after this comparison: most of its magnets, ordered alloys and semimetals, every crystal of over 24 atoms, and those with Pr, Nd or a noble gas.", "properties": {"valence offset": {"bar": "missed, with a mean error in a change of 0.92 eV, against a bar of 0.35 and 1.76 for predicting no change", "least_change_taken_as_resolved": "0.95 eV"}, "conduction offset": {"bar": "missed, with a mean error in a change of 0.70 eV, against a bar of 0.35 and 1.42 for predicting no change", "least_change_taken_as_resolved": "0.95 eV"}}}, "known_limit": "Our DFT code often warns that a k-mesh, which is shifted off Γ, lacks the crystal's symmetry. For 107 bulk crystals with that warning, the HSE06 gaps were within 0.1 eV of VASP's. Its effect on the slabs is untested.", "warnings": ["Nothing tests how far the two crystals would react in time, or whether this interface could be grown. Other faces, endings or oxygen contents can give very different values."], "caution": "Some of these results are doubtful; see the notes after them.", "substrate": {"formula": "PbI2", "space_group": "P6_3mc", "lattice_lengths_A": [4.57, 4.57, 14.122], "face": "(0001)", "cells_in_the_ending": 1, "outer_planes_before_relaxing": "I, Pb at 1.9 Å", "on_the_relaxed_bare_face": "each element's outermost atom lies at a depth of 0.0 Å for I and 1.9 Å for Pb", "hse06_gap_eV": 2.05, "r2scan_rvv10_gap_without_spin_orbit_coupling_eV": 2.59, "spin_orbit_coupling_included": true, "bare_ionisation_energy_eV": 6.45, "bare_electron_affinity_eV": 4.4}, "film": {"formula": "Ga4GeO8", "space_group": "C2/m", "lattice_lengths_A": [12.183, 3.007, 9.402], "face": "(20-1)", "cells_in_the_ending": 1, "outer_planes_before_relaxing": "O, Ga at 1.0 Å, GaO₂ at 2.2 Å, O at 2.6 Å", "on_the_relaxed_bare_face": "each element's outermost atom lies at a depth of 0.0 Å for O, 0.9 Å for Ga and 3.0 Å for Ge", "note": "The lattice lengths are the unstrained crystal's, and the bare levels the strained film's.", "hse06_gap_eV": 4.25, "r2scan_rvv10_gap_without_spin_orbit_coupling_eV": 3.02, "spin_orbit_coupling_included": true, "bare_ionisation_energy_eV": 9.86, "bare_electron_affinity_eV": 5.61}, "fit": "3 cells of Ga₄GeO₈(20-1) on 4 of PbI₂(0001), with [1-32] along [11-20], in 72.3 Å² and 165 atoms; the film is strained by +2.6% and +1.3% in the plane and −1.9% along its normal", "values": {"valence_offset_eV": -3.26, "conduction_offset_eV": -1.07, "work_of_separation_J_per_m2": 0.21, "shortest_distance_across_A": 2.61, "interface_dipole_eV": 0.15, "alignment": "staggered (type II), with the lower conduction edge in Ga₄GeO₈ and the higher valence edge in PbI₂"}, "standard_errors": {}, "definitions": {"valence_offset_eV": "The film's valence edge less the substrate's.", "conduction_offset_eV": "The film's conduction edge less the substrate's.", "work_of_separation_J_per_m2": "The energy to part the interface into two relaxed slabs, with the film still strained.", "shortest_distance_across_A": "The shortest distance between an atom of the substrate and one of the film.", "interface_dipole_eV": "How far joining raises the film's levels against the substrate's, from where a common vacuum level puts them."}, "search": ["the learned potential PET-MAD, with D3's dispersion, relaxed 32 placings, and has a work of separation of 0.25 J/m² for this one", "PbI₂ ends, before relaxing and in one cell of its face, in I, Pb at 1.9 Å", "Ga₄GeO₈ ends, before relaxing and in one cell of its face, in O, Ga at 1.0 Å, GaO₂ at 2.2 Å, O at 2.6 Å", "this PbI₂ is the 4H polytype, with four planes of anions to a repeat"], "other_endings": [], "bonding": "shortest distance across 2.61 Å (O–Pb, the film's atom first); contacts within 1.17 times their covalent radii and 0.7 Å of both atoms' shortest: none", "structure": {"cell_A": [[9.139, 0.0, 0.0], [-4.57, 7.915, 0.0], [0.0, 0.0, 60.48]], "symbols": "I Pb I I Pb I I Pb I I Pb I I Pb I I Pb I I Pb I I Pb I I Pb I I Pb I I Pb I I Pb I I Pb I I Pb I I Pb I I Pb I O Ga O O Ga O Ge O Ga O O Ga O O Ga O O Ga O Ge O Ga O O Ga O O Ga O O Ga O Ge O Ga O O Ga O O Ga O O Ga O Ge O Ga O O Ga O O Ga O O Ga O Ge O Ga O O Ga O O Ga O O Ga O Ge O Ga O O Ga O O Ga O O Ga O Ge O Ga O O Ga O O Ga O O Ga O Ge O Ga O O Ga O O Ga O O Ga O Ge O Ga O O Ga O", "substrate_atoms": 48, "positions_from_the_learned_potential_A": [[-0.0, 2.63, 7.9], [2.28, 1.31, 9.79], [4.57, 7.91, 11.66], [2.28, 1.32, 14.99], [-0.0, 2.64, 16.87], [0.0, 0.0, 18.76], [-0.0, 2.64, 22.05], [2.28, 1.32, 23.94], [0.0, 0.0, 25.82], [2.58, 1.1, 29.35], [0.06, 2.65, 30.54], [8.84, 0.18, 32.56], [-2.29, 6.59, 7.9], [-0.0, 5.27, 9.79], [6.85, 3.95, 11.66], [-0.0, 5.28, 14.99], [-2.28, 6.6, 16.87], [-2.28, 3.96, 18.76], [-2.28, 6.6, 22.05], [-0.0, 5.28, 23.94], [-2.28, 3.96, 25.82], [-0.22, 5.41, 29.03], [-2.25, 6.59, 31.81], [-1.8, 3.63, 32.93], [4.57, 2.63, 7.9], [6.85, 1.31, 9.79], [-0.0, 7.91, 11.66], [6.85, 1.32, 14.99], [4.57, 2.64, 16.87], [4.57, -0.0, 18.76], [4.57, 2.64, 22.05], [6.85, 1.32, 23.94], [4.57, -0.0, 25.82], [6.65, 1.45, 28.96], [4.63, 2.61, 31.27], [0.53, 7.68, 32.94], [2.28, 6.59, 7.9], [4.57, 5.27, 9.79], [2.28, 3.95, 11.66], [4.57, 5.28, 14.99], [2.28, 6.6, 16.87], [2.28, 3.96, 18.76], [2.28, 6.6, 22.05], [4.57, 5.28, 23.94], [2.28, 3.96, 25.82], [4.91, 5.15, 29.35], [2.31, 6.56, 30.54], [2.08, 4.09, 32.47], [1.92, 5.92, 52.58], [2.83, 7.16, 51.72], [1.16, 1.08, 50.62], [1.51, 7.91, 50.42], [-0.38, 7.25, 50.19], [3.9, 1.26, 50.26], [2.35, 2.15, 49.56], [2.38, 5.65, 48.79], [2.16, 7.54, 48.52], [0.11, 6.96, 48.35], [2.07, 0.56, 48.4], [-1.22, 7.75, 47.28], [2.25, 7.47, 46.58], [4.16, 1.12, 46.28], [1.57, 6.11, 45.57], [1.43, 2.68, 44.61], [0.25, 6.88, 44.47], [4.36, 0.99, 44.36], [2.58, 0.25, 44.06], [1.06, 1.14, 43.46], [2.58, 7.29, 42.85], [0.81, 6.55, 42.55], [4.91, 0.66, 42.44], [2.23, 2.24, 42.3], [3.6, 1.45, 41.33], [1.02, 6.43, 40.63], [2.92, 0.08, 40.33], [1.83, 7.72, 39.64], [3.12, 6.98, 38.52], [5.08, 0.59, 38.55], [3.04, 0.0, 38.42], [2.81, 1.89, 38.1], [2.83, 5.4, 37.38], [1.29, 6.28, 36.66], [5.58, 0.29, 36.7], [-0.89, 7.55, 36.49], [0.97, 1.16, 36.3], [2.38, 0.39, 35.26], [3.12, 1.71, 34.36], [8.02, 0.64, 52.58], [-0.22, 1.88, 51.72], [2.68, 3.72, 50.62], [7.6, 2.64, 50.42], [5.71, 1.97, 50.19], [5.42, 3.9, 50.26], [3.87, 4.79, 49.56], [8.47, 0.37, 48.79], [-0.89, 2.26, 48.52], [6.2, 1.69, 48.35], [3.59, 3.2, 48.4], [4.87, 2.47, 47.28], [-0.79, 2.2, 46.58], [5.68, 3.76, 46.28], [7.66, 0.83, 45.57], [2.95, 5.32, 44.61], [6.35, 1.61, 44.47], [5.88, 3.63, 44.36], [4.11, 2.89, 44.06], [2.58, 3.78, 43.46], [-0.46, 2.01, 42.85], [6.9, 1.28, 42.55], [6.44, 3.3, 42.44], [3.75, 4.88, 42.3], [5.13, 4.08, 41.33], [7.11, 1.15, 40.63], [4.44, 2.72, 40.33], [-1.22, 2.44, 39.64], [0.07, 1.71, 38.52], [6.59, 3.21, 38.55], [4.56, 2.64, 38.41], [4.33, 4.53, 38.1], [8.92, 0.11, 37.38], [7.38, 1.01, 36.66], [7.1, 2.92, 36.7], [5.2, 2.27, 36.45], [2.48, 3.84, 36.32], [3.85, 3.05, 35.26], [4.65, 4.35, 34.36], [0.4, 3.28, 52.58], [1.3, 4.52, 51.72], [4.2, 6.36, 50.62], [-0.01, 5.28, 50.42], [-1.91, 4.61, 50.19], [-2.19, 6.54, 50.26], [-3.74, 7.43, 49.56], [0.86, 3.01, 48.79], [0.63, 4.9, 48.52], [-1.41, 4.33, 48.35], [5.12, 5.84, 48.4], [-2.75, 5.11, 47.28], [0.73, 4.83, 46.58], [-1.94, 6.4, 46.28], [0.04, 3.47, 45.57], [9.04, 0.04, 44.61], [-1.27, 4.24, 44.47], [-1.73, 6.26, 44.36], [5.63, 5.53, 44.06], [4.11, 6.41, 43.46], [1.06, 4.65, 42.85], [-0.72, 3.92, 42.55], [-1.18, 5.94, 42.44], [-3.87, 7.51, 42.3], [-2.49, 6.72, 41.33], [-0.51, 3.79, 40.63], [5.97, 5.35, 40.33], [0.31, 5.08, 39.65], [1.59, 4.35, 38.53], [-1.02, 5.86, 38.56], [6.08, 5.28, 38.42], [-3.28, 7.16, 38.11], [1.3, 2.75, 37.38], [-0.23, 3.64, 36.66], [-0.51, 5.56, 36.73], [-2.42, 4.9, 36.49], [4.05, 6.48, 36.3], [5.42, 5.66, 35.26], [-2.66, 6.81, 34.36]], "relaxed_positions_A": [[-0.0, 2.63, 7.9], [2.28, 1.31, 9.79], [4.57, 7.91, 11.66], [2.28, 1.32, 14.99], [0.0, 2.64, 16.87], [0.0, 0.0, 18.76], [0.0, 2.64, 22.05], [2.28, 1.32, 23.94], [0.0, 0.0, 25.82], [2.61, 1.1, 29.46], [0.05, 2.62, 30.55], [8.91, 0.15, 32.58], [-2.29, 6.59, 7.9], [-0.0, 5.27, 9.79], [6.85, 3.95, 11.66], [0.0, 5.28, 14.99], [-2.28, 6.6, 16.87], [-2.28, 3.96, 18.76], [-2.28, 6.6, 22.05], [0.0, 5.28, 23.94], [-2.28, 3.96, 25.82], [-0.21, 5.41, 29.09], [-2.18, 6.55, 31.81], [-1.74, 3.59, 33.09], [4.57, 2.63, 7.9], [6.85, 1.31, 9.79], [-0.0, 7.91, 11.66], [6.85, 1.32, 14.99], [4.57, 2.64, 16.87], [4.57, 0.0, 18.76], [4.57, 2.64, 22.05], [6.85, 1.32, 23.94], [4.57, 0.0, 25.82], [6.61, 1.47, 29.03], [4.63, 2.61, 31.41], [0.6, 7.65, 33.11], [2.28, 6.59, 7.9], [4.57, 5.27, 9.79], [2.28, 3.95, 11.66], [4.57, 5.28, 14.99], [2.28, 6.6, 16.87], [2.28, 3.96, 18.76], [2.28, 6.6, 22.05], [4.57, 5.28, 23.94], [2.28, 3.96, 25.82], [4.93, 5.12, 29.46], [2.33, 6.58, 30.56], [2.04, 4.11, 32.47], [1.91, 5.93, 52.54], [2.81, 7.16, 51.68], [1.14, 1.09, 50.57], [1.49, 7.92, 50.38], [-0.4, 7.26, 50.15], [3.88, 1.27, 50.22], [2.34, 2.16, 49.52], [2.36, 5.66, 48.74], [2.14, 7.54, 48.47], [0.1, 6.97, 48.31], [2.06, 0.57, 48.36], [-1.24, 7.75, 47.24], [2.24, 7.48, 46.54], [4.14, 1.13, 46.24], [1.55, 6.11, 45.53], [1.41, 2.69, 44.57], [0.24, 6.89, 44.43], [4.34, 1.0, 44.32], [2.57, 0.26, 44.01], [1.05, 1.15, 43.41], [2.57, 7.3, 42.81], [0.79, 6.56, 42.5], [4.9, 0.67, 42.39], [2.21, 2.25, 42.26], [3.59, 1.45, 41.29], [1.0, 6.44, 40.59], [2.9, 0.09, 40.29], [1.82, 7.72, 39.59], [3.12, 6.98, 38.5], [5.07, 0.59, 38.5], [3.03, 0.01, 38.36], [2.81, 1.89, 38.08], [2.82, 5.4, 37.35], [1.28, 6.29, 36.67], [5.57, 0.29, 36.63], [-0.9, 7.56, 36.47], [0.97, 1.17, 36.28], [2.37, 0.39, 35.22], [3.09, 1.72, 34.33], [8.0, 0.65, 52.54], [-0.23, 1.89, 51.68], [2.66, 3.73, 50.57], [7.59, 2.65, 50.38], [5.7, 1.98, 50.15], [5.41, 3.91, 50.22], [3.86, 4.8, 49.52], [8.46, 0.38, 48.74], [-0.91, 2.27, 48.47], [6.19, 1.7, 48.31], [3.58, 3.21, 48.36], [4.85, 2.48, 47.24], [-0.81, 2.2, 46.54], [5.66, 3.77, 46.24], [7.64, 0.84, 45.53], [2.93, 5.33, 44.57], [6.33, 1.61, 44.43], [5.87, 3.63, 44.32], [4.09, 2.9, 44.01], [2.57, 3.78, 43.41], [-0.48, 2.02, 42.81], [6.88, 1.29, 42.5], [6.42, 3.31, 42.39], [3.73, 4.88, 42.26], [5.11, 4.09, 41.29], [7.09, 1.16, 40.59], [4.43, 2.72, 40.29], [-1.23, 2.45, 39.59], [0.07, 1.7, 38.5], [6.58, 3.21, 38.5], [4.56, 2.64, 38.35], [4.33, 4.53, 38.08], [8.92, 0.12, 37.35], [7.37, 1.01, 36.65], [7.09, 2.93, 36.63], [5.18, 2.28, 36.41], [2.48, 3.84, 36.3], [3.83, 3.06, 35.21], [4.62, 4.36, 34.33], [0.39, 3.29, 52.54], [1.29, 4.53, 51.68], [4.19, 6.37, 50.57], [-0.03, 5.28, 50.38], [-1.92, 4.62, 50.15], [-2.21, 6.55, 50.22], [-3.76, 7.43, 49.52], [0.84, 3.02, 48.74], [0.62, 4.91, 48.47], [-1.43, 4.33, 48.31], [5.1, 5.84, 48.36], [-2.76, 5.11, 47.24], [0.71, 4.84, 46.54], [-1.95, 6.41, 46.24], [0.03, 3.48, 45.53], [9.03, 0.05, 44.57], [-1.29, 4.25, 44.43], [-1.75, 6.27, 44.32], [5.62, 5.54, 44.01], [4.09, 6.42, 43.41], [1.04, 4.66, 42.81], [-0.73, 3.92, 42.5], [-1.19, 5.95, 42.39], [-3.88, 7.52, 42.26], [-2.5, 6.73, 41.29], [-0.52, 3.8, 40.59], [5.95, 5.36, 40.29], [0.31, 5.08, 39.6], [1.6, 4.34, 38.52], [-1.03, 5.86, 38.52], [6.08, 5.28, 38.36], [-3.29, 7.17, 38.1], [1.3, 2.76, 37.35], [-0.24, 3.65, 36.67], [-0.52, 5.57, 36.67], [-2.43, 4.9, 36.47], [4.04, 6.48, 36.28], [5.41, 5.66, 35.22], [-2.62, 6.78, 34.38]], "largest_force_eV_per_A": 0.061}, "notes_on_the_results": {"warnings": ["The comparison with measurements had no search of the whole zone, and took every spin–orbit shift from r²SCAN, so it doesn't test how the edges of PbI₂ are found here."]}, "run_times": ["structure search with the learned potential PET-MAD and D3 (165 atoms): 349 s on 16 vCPUs (Intel Xeon).", "r²SCAN+rVV10 potentials and edges of a bulk crystal in our DFT code, 2 runs (6 to 13 atoms): 5 to 10 s each on 16 vCPUs (AMD EPYC, Intel Xeon).", "HSE06 band edges of a bulk crystal in our DFT code, 2 runs (6 to 13 atoms): 13 to 16 s each on 16 vCPUs (AMD EPYC, Intel Xeon).", "r²SCAN+rVV10 relaxation of a slab in our DFT code, 3 runs (48 to 165 atoms): 38 to 451 s each on 16 vCPUs (AMD EPYC).", "r²SCAN+rVV10 single point of a slab in our DFT code (165 atoms): 404 s on 60 vCPUs (AMD EPYC).", "r²SCAN+rVV10 single point of a slab in our DFT code, 2 runs (48 to 117 atoms): 47 to 91 s each on 16 vCPUs (AMD EPYC).", "HSE06 band edges of PbI₂, at listed points and over the zone, in our DFT code (6 atoms): 19 s on 16 vCPUs (Intel Xeon).", "HSE06 band edges of PbI₂ over the zone, without and with spin–orbit coupling, each started from r²SCAN, in our DFT code (6 atoms): 486 s on 16 vCPUs (Intel Xeon).", "HSE06 band edges of Ga₄GeO₈, at listed points and over the zone, in our DFT code (13 atoms): 13 s on 16 vCPUs (AMD EPYC)."]}